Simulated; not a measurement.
{"formula": "Ru2As3", "space_group": "C2/m", "property": "orbital make-up of the electronic states", "method": {"name": "r²SCAN, with Löwdin's projections of the states", "program": "our DFT code", "known_error": "In our tests on 61 crystals, our DFT code and VASP agreed within 0.05 eV on a centre and 1 point on a share nine times in ten, but another choice of orbitals often changes a share by 10 to 60% of itself, and typically moves a centre by 0.1 eV, or by 0.3 for an early metal's d and 0.7 for a metal's p."}, "notes": ["Our DFT code projects the states on free atoms' orbitals, made orthogonal by Löwdin's method, and our own script averages over energy, so counts and shares are approximate.", "A shell's centre is the mean energy of the middle 80% of its filled states, over all its element's atoms, and its marks are the means around their 10% and 90% points. Its count includes its share of the bonds, so a formally empty shell has one too.", "Energies are from the Fermi level, and states are counted down to −12 eV, or −17 for As 4s and As 4p. A shell may have gaps between its marks, so its centre is a mean and needn't be a level. Weight in a distant band can pull a mark far out, and the centre too.", "Densities of states are of both spins, and are converged to about 5%, except beside narrow peaks and in dips. Those at the Fermi level are averaged over about 0.1 eV, so beside a steep edge they take in its tail.", "The rest of the states lies in shells that aren't named, such as most elements' outer s, or in no orbital, as between the atoms. Most metals' empty p shells aren't projected on, so their neighbours' counts and shares take in part of that weight."], "values": {"filled_shells": {"Ru 4d": {"electrons_per_atom": 7.4, "centre_eV": -2.8, "lower_mark_eV": -5.7, "upper_mark_eV": -0.7}, "As 4s": {"electrons_per_atom": 1.6, "centre_eV": -11.58, "lower_mark_eV": -13.4, "upper_mark_eV": -7.0}, "As 4p": {"electrons_per_atom": 3.3, "centre_eV": -4.07, "lower_mark_eV": -7.1, "upper_mark_eV": -1.3}}, "states_at_the_fermi_level_per_eV_per_atom": 0.33, "mean_states_per_eV_per_atom_in_ranges_from_the_fermi_level": {"−1.5 to 0 eV": 0.66, "−0.3 to 0 eV": 0.41, "0 to 0.3 eV": 0.25, "0 to 1.5 eV": 0.45}, "shares_at_the_fermi_level_percent": {"Ru 4d": 64, "As 4p": 30, "As 4s": 3, "the rest": 4}, "states_at_the_fermi_level_per_eV_per_atom_of_its_element": {"Ru 4d": 0.52, "As 4s": 0.015, "As 4p": 0.16}}, "structure": {"cell": {"a": 12.125, "b": 3.618, "c": 8.817, "beta": 121.59}, "sites": [["Ru", "4i", 0.1395, 0, 0.356], ["Ru", "4i", 0.2485, 0, 0.1313], ["As", "4i", 0.0951, 0, 0.8154], ["As", "4i", 0.3806, 0, 0.4651], ["As", "4i", 0.3904, 0, 0.8599]], "relaxed_in": "r²SCAN", "starting_structure": "a guess, made by putting other elements into another crystal's structure, and relaxing or resizing it with learned potentials"}, "ground_state": {"method": "r²SCAN", "program": "our DFT code", "energy_above_hull_meV_per_atom": 92, "magnetic_order": "none"}, "notes_on_the_results": {"notes": ["Within 1.5 eV of the Fermi level the density of states, per eV and atom and averaged over about 0.1 eV, is highest (1.05) at −1.00 eV. It stays above half of that from −1.48 to −0.38 eV. Within 1.5 eV of the Fermi level it is lowest (0.14) at +0.45 eV."]}, "run_times": {"this_property": ["Our DFT code, r²SCAN single point with density of states (10 atoms, 11×11×11 k-mesh, 20×20×20 k-mesh for the density of states): 4.5 min on 16 vCPUs (Intel Xeon)."]}}